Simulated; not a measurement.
{"property": "local vibrational modes of a defect", "host": "4H-SiC", "formula": "SiC", "defect": "Ga on a site of Si paired with O on a site of C", "symbol": "Ga_Si–O_C", "charge": "0", "space_group_of_the_host": "P6_3mc", "series": ["Local modes of O on a site of C paired with another defect, in 4H-SiC", "Local modes of Ga_Si–O_C in 4H-SiC, by charge", "Local modes of Ga_Si–O_C(0) across hosts"], "method": "Every value is calculated by DFT, and not measured, in the plane-wave PAW program VASP 6.6.1, and is in the meta-GGA r²SCAN unless it's under another method's name. The cell has 96 sites, on the lattice of r²SCAN in our DFT code, with one mean-value k-point, a cutoff of 500 eV and the PAW files C_GW_new, Ga_d_GW, O_GW_new and Si. Each run began with a rough one in PBEsol. The form and spin that it starts from were the lowest at this charge in HSE06, in a search of many sites, shapes and spins in our DFT code, on an earlier build, in which this charge is stable for some Fermi levels. That leaves out states whose carrier spreads into the host's bands. Such a search misses a lower form in about 4% of cases. r²SCAN relaxed that start, and moved the light atom (O#1) by ±0.02 Å along three axes. The other force constants began as the perfect supercell's in r²SCAN, with guessed springs for new bonds. Those that a local mode needs were then calculated, by further moves along it, until at least 95% of it lay along calculated moves. That analysis is by our own code. To compare methods, the screened hybrid HSE06 and the GGAs PBEsol and RPBE were each set to relax the defect in that cell, and to move one light atom there along its stiffest axis. All keep that one lattice. Each method's own would change its values. There is no dispersion term, spin–orbit coupling, temperature or zero-point expansion of the lattice.", "lab_check": "For modes of heavier atoms, r²SCAN passed a check against 45 measured lines in semiconductors, with none in an oxide. It found no mode for one. Its harmonic values of the rest were 2.0% off on average and 9% at worst, and its changes between defects in one host were 8% off, with the right sign in 269 of the 270 that were over 3%. HSE06 was about 2% off, and PBEsol and RPBE 3 to 4% too low. Over both H and heavier atoms, 45 isotope shifts were 4.6% off. Most of the measured lines were read in abstracts, reviews and tables, and no mode in a gap of the host's bands was among them.", "known_error": "In 95 defects in oxides, nitrides and other crystals with wide gaps, a cell of about twice this size changed local modes by 0.5% on average and 2.6% at most, but for one that relaxed otherwise. A 2×2×2 k-mesh changed those of about 120 defects by 0.2% on average and 3% at most. Harder PAW files at 950 eV changed 115 defects' modes by 0.5% on average and 7% at most. Moving every atom changed three defects' by at most 0.2%. A mode near a band's edge can count as local in one cell and not in another, and one can be missed if it's weakly localised, above all in a gap, or if it lies mostly on a displaced neighbour. Under 1,000 cm⁻¹ HSE06's values, which come from its forces, are now and then rough. ", "definitions": "A local mode here lies outside the perfect crystal's phonon bands (over 1% above their top, or in a gap and 2.5% clear of them), and has at least 30% of its kinetic energy on the light atoms and their neighbours. The defect's other atoms may have modes of their own, which are given apart, and only where they were calculated and lie over 2% above the bands. The point group is that of the atoms within about 3 Å of the defect, to 0.05 Å. Modes that it makes degenerate are given as one, at their mean, since the cell's shape and its k-points can split them, and can lower the point group too. Wavenumbers are harmonic unless they're called anharmonic, and are for each element's commonest isotope. Whether a mode shows in infrared absorption or Raman scattering isn't calculated. A light atom's force constants and own wavenumbers are with every other atom held, along its three principal axes, and aren't lines of a spectrum. Its quartiles are those of the wavenumbers among which its kinetic energy along that axis is shared once all atoms move. Inside the host's bands these are rough, since they rest mostly on the perfect crystal's force constants, and are no sharp lines. A small v is a vacancy.", "notes": ["PBEsol has no values, as by our test it relaxed to another structure, or put the unpaired electrons elsewhere.", "RPBE has no values, as by our test it relaxed to another structure, or put the unpaired electrons elsewhere."], "structure_in_r²SCAN": {"shape": "One O lies 0.35 Å from a 4-fold site of C, with 2 Si at 1.77 Å and 1 Ga at 2.14 Å. One Ga lies on a 4-fold site of Si, with 3 C at 1.96 to 1.97 Å and 1 O at 2.14 Å. Those two atoms are 2.14 Å apart.", "point_group": "C1", "atoms_Å": {"O#1": "0.000 0.000 0.000", "Si#2": "-1.323 0.857 0.801", "Si#3": "0.222 -0.048 -1.754", "Ga#4": "0.271 -1.936 0.866", "Si#5": "2.035 0.958 0.937"}, "largest_force_left_eV/Å": 0.009}, "electrons_in_r²SCAN": {"net_spin_μB": 1, "moments_in_the_atoms'_spheres_μB": {"O#1": 0.06, "Si#5": 0.2}, "least_gap_within_one_spin_at_the_k_point_eV": 0.98, "energies_of_other_net_spins_above_it_unrelaxed_eV": {"3 μB": 3.1}}, "top_of_the_host's_phonon_bands_in_r²SCAN": "956 cm⁻¹, from the force constants of a perfect cell of 160 sites. Those lack the long-range field of the longest longitudinal optical waves, which may lie higher, or in a gap. Without that field a gap among the optical bands can also close, and a mode in it then isn't listed.", "local_modes": "In r²SCAN none was found about O#1, whose motion is shared among the host's own modes, or only weakly localised.", "light_atoms_in_r²SCAN": [{"atom": "O#1", "neighbours_Å": {"Si#3": 1.769, "Si#2": 1.769, "Ga#4": 2.139}, "principal_axes": [{"axis": "-0.49 0.28 0.82", "force_constant_eV/Å²": 19.8, "own_wavenumber_cm⁻¹": 580, "quartiles_cm⁻¹": [540, 640, 640]}, {"axis": "-0.37 0.79 -0.49", "force_constant_eV/Å²": 11.0, "own_wavenumber_cm⁻¹": 431, "quartiles_cm⁻¹": [350, 420, 500]}, {"axis": "0.79 0.55 0.29", "force_constant_eV/Å²": 5.05, "own_wavenumber_cm⁻¹": 293, "quartiles_cm⁻¹": [220, 240, 320]}]}], "own_wavenumber_of_O#1_along_its_stiffest_axis": {"by_method_cm⁻¹": {"r²SCAN": 580, "HSE06": 583}, "methods'_range_as_%_of_their_mean": 0.5}, "bonds_by_method_Å": {"mean from O#1 to Si#3 and Si#2": {"r²SCAN": 1.769, "HSE06": 1.768}}, "host_crystal": {"primitive_cell_Å": ["3.0779 0.0000 0.0000", "-1.5390 2.6655 0.0000", "0.0000 0.0000 10.0772"], "supercell_matrices": {"96 sites": [[4, 2, 0], [-2, 2, 0], [1, 2, 1]]}}, "run_times": ["r²SCAN relaxation, force constants and local modes, in VASP, in the small cell (96 atoms): 1,547 s on 16 vCPUs (AMD EPYC).", "HSE06 relaxation and displacements, in VASP, in the small cell (96 atoms): 1,489 s on 32 vCPUs (AMD EPYC).", "PBEsol relaxation and displacements, in VASP, in the small cell (96 atoms): 962 s on 16 vCPUs (Intel Xeon).", "RPBE relaxation and displacements, in VASP, in the small cell (96 atoms): 624 s on 16 vCPUs (AMD EPYC).", "r²SCAN single point at another spin, in VASP, in the small cell (96 atoms): 182 s on 16 vCPUs (AMD EPYC)."]}